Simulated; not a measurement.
{"subject": "Segregation of Ag to the (10-13)[1-210] symmetric tilt boundary of Ru (hcp)", "series": ["Guests at the (10-13)[1-210] symmetric tilt boundary of Ru (hcp), in which the guest changes", "Ag at the grain boundaries of Ru (hcp), in which the boundary changes", "Ag at the (10-13)[1-210] symmetric tilt boundary of hcp metals, in which the host changes"], "method": "Plane-wave PAW r²SCAN, at a cutoff of 450 eV, with no spin–orbit coupling, zero-point energy or entropy. The periodic cell has 132 sites and one guest for every 0.67 nm² of the boundary, 8.1 Å from its images. Its size is fixed, and its second boundary, whose atoms are held, is 13.5 Å away. The learned potential PET-MAD proposed forms at the boundary from 22 starts. r²SCAN relaxed 6 of those forms, mostly the likeliest to be lowest. The perfect crystal, in a cell of 96 sites, was searched likewise. The starts had the guest both on sites and in holes, and an atom that it replaces goes to the perfect crystal. A guest beside a vacancy wasn't tried, and a large one may lie lower there. Relaxations ran to 0.015 eV/Å, looser than the program's default, on 6 k-points with a Gaussian smearing of 0.25 eV. Each energy is a single point on 30 k-points, at a smearing of 0.15 eV, with a search for lower electronic states, extrapolated to no smearing. In those the program solves a few k-points and interpolates to the rest, which isn't its default, and the search's trials take a coarser mesh. The other cells' meshes are about as dense. The other methods are such single points on r²SCAN's lowest structures, scaled to their own volume of Ru: PBEsol (360 eV, lengths × 0.9954) and RPBE (360 eV, lengths × 1.0116). Neighbours are an element's atoms up to 1.25 times as far as its nearest. A segregation energy is a form's energy less that of the guest's lowest form in the perfect crystal, so a negative one means that the boundary binds it. Whether the guest would dissolve or precipitate isn't tested.", "known_errors": "In our tests on 14 cases in metals, twice the area moved the lowest segregation energy by 0.04 eV on average (6% of the mean size, and at most 0.20 eV), and the change in the work of separation by 0.05 eV on average (5% of the mean size, and at most 0.39 eV). Harder searches on other potentials found a form over 0.05 eV lower, in the bulk or at the boundary, in none of 40 random cases, and on the faces in 1 of 40.", "lab_check": "This sort missed its lab check, of segregation energies in metals. Differences between guests' enthalpies in one metal were off by 0.43 eV, or 139% of their measured size. The median of three of our higher-energy boundaries stood for a polycrystal. Ours is the lowest site's energy at 0 K, while a measurement is made hot, and averages over many sites.", "clean_boundary": {"method": "r²SCAN", "crystal": "hcp", "disorientation_deg": 62.47, "energy_J_m2": 0.772, "excess_volume_A": 0.11, "work_of_separation_J_m2": 5.85, "roomiest_hole_radius_A": 2.06, "roomiest_hole_radius_in_the_bulk_A": 1.89, "repeat_in_coincidence_cells": 1, "found_by": "A search of 1,768 trials on interatomic potentials, ranked by the learned PET-MAD, varied the grains' slide, the boundary's number of atoms and its repeat, at the crystal's composition. r²SCAN relaxed the lowest candidates, and this is the lowest of those that ended soundly, or the simplest that ties with it."}, "in_the_perfect_crystal": [{"form": "in place of Ru", "r²SCAN": {"site_without_the_guest": {"neighbours": "12 Ru at a mean 2.67 Å", "Voronoi_volume_A3": 13.5}, "guest_to_neighbours_A": {"Ru": [2.69, 2.69, 2.69, 2.7, 2.7, 2.7, 2.74, 2.74, 2.74, 2.74, 2.74, 2.74]}, "guest_Voronoi_volume_A3": 14.2, "largest_move_of_the_host_A": 0.06, "guest_Bader_charge_e": -0.12}}], "at_the_boundary": [{"form": "in place of Ru, on the plane (the roomiest site)", "such_places_per_nm2": 4.5, "r²SCAN": {"site_without_the_guest": {"neighbours": "12 Ru at a mean 2.73 Å", "Voronoi_volume_A3": 14.6}, "guest_to_neighbours_A": {"Ru": [2.77, 2.77, 2.77, 2.77, 2.78, 2.78, 2.78, 2.78, 2.8, 2.8, 2.8, 2.81]}, "guest_Voronoi_volume_A3": 15.5, "largest_move_of_the_host_A": 0.07, "guest_Bader_charge_e": -0.1}}, {"form": "in place of Ru, 1.3 Å from the plane", "such_places_per_nm2": 9.0, "r²SCAN": {"site_without_the_guest": {"neighbours": "11 Ru at a mean 2.65 Å", "Voronoi_volume_A3": 13.8}, "guest_to_neighbours_A": {"Ru": [2.56, 2.66, 2.68, 2.68, 2.71, 2.71, 2.76, 2.77, 2.77, 2.77, 2.77]}, "guest_Voronoi_volume_A3": 14.8, "largest_move_of_the_host_A": 0.09, "guest_Bader_charge_e": -0.12}}, {"form": "in place of Ru, on the plane (the tightest site)", "such_places_per_nm2": 4.5, "r²SCAN": {"site_without_the_guest": {"neighbours": "12 Ru at a mean 2.67 Å", "Voronoi_volume_A3": 13.4}, "guest_to_neighbours_A": {"Ru": [2.66, 2.66, 2.7, 2.7, 2.7, 2.71, 2.72, 2.72, 2.72, 2.72, 2.79, 2.79]}, "guest_Voronoi_volume_A3": 14.2, "largest_move_of_the_host_A": 0.08, "guest_Bader_charge_e": -0.14}}, {"form": "in place of Ru, 2.3 Å from the plane", "such_places_per_nm2": 9.0, "r²SCAN": {"site_without_the_guest": {"neighbours": "12 Ru at a mean 2.69 Å", "Voronoi_volume_A3": 13.7}, "guest_to_neighbours_A": {"Ru": [2.66, 2.7, 2.7, 2.75, 2.75, 2.75, 2.75, 2.76, 2.76, 2.76, 2.8, 2.8]}, "guest_Voronoi_volume_A3": 14.6, "largest_move_of_the_host_A": 0.09, "guest_Bader_charge_e": -0.13}}, {"form": "in place of Ru, 1.3 Å from the plane", "such_places_per_nm2": 9.0, "r²SCAN": {"site_without_the_guest": {"neighbours": "12 Ru at a mean 2.69 Å", "Voronoi_volume_A3": 13.7}, "guest_to_neighbours_A": {"Ru": [2.69, 2.71, 2.72, 2.72, 2.73, 2.73, 2.75, 2.76, 2.78, 2.79, 2.8, 2.81]}, "guest_Voronoi_volume_A3": 14.7, "largest_move_of_the_host_A": 0.12, "guest_Bader_charge_e": -0.11}}, {"form": "in place of Ru, 3.6 Å from the plane", "such_places_per_nm2": 9.0, "r²SCAN": {"site_without_the_guest": {"neighbours": "12 Ru at a mean 2.68 Å", "Voronoi_volume_A3": 13.6}, "guest_to_neighbours_A": {"Ru": [2.68, 2.7, 2.7, 2.71, 2.71, 2.72, 2.75, 2.75, 2.76, 2.76, 2.77, 2.77]}, "guest_Voronoi_volume_A3": 14.4, "largest_move_of_the_host_A": 0.07, "guest_Bader_charge_e": -0.13}}], "cohesion": {"method": "The cell is parted at the weakest cut that was found for the clean boundary (others may be as weak) by 13 Å of vacuum, with a dipole correction, and relaxed. The change in the work of separation is the guest's energy on the faces less that in its lowest form at the boundary (Rice and Wang's measure), so a positive one strengthens it and a negative one embrittles it. This is ideal brittle parting, with no plasticity, and it matters only as far as the guest gathers there. r²SCAN relaxed 3 of the potential's forms on the faces.", "lab_check": "This sort passed its lab check, of the sign of a guest's effect on cohesion in metals. Most of those measurements are loose, and the size of the change is unchecked.", "doubts": ["Some of these results are doubtful; see the notes after them."], "with_the_guest_in_its_lowest_form_on_or_just_under_either_face": {"form": "added, 1.3 Å beyond the outermost plane of a face", "r²SCAN": {"guest_to_neighbours_A": {"Ru": [2.77, 2.77, 2.81, 2.82, 2.84]}, "largest_move_of_the_host_A": 0.05, "guest_Bader_charge_e": -0.06, "change_in_work_function_eV": -0.15, "segregation_energy_eV": -2.39}, "change_in_work_of_separation_eV_per_guest": {"r²SCAN": -1.65, "PBEsol": -1.63, "RPBE": -1.74}, "at_this_coverage": {"r²SCAN": {"J_m2": -0.4, "percent_of_the_clean_work": -6.8}}, "agreement": "The methods agree on the sign. In r²SCAN, PBEsol and RPBE it lowers the work of separation of the boundary. They span 0.11 eV, or 6% of the largest."}, "with_the_guest_left_where_that_cut_finds_it": {"form": "in place of Ru, 0.2 Å beyond the outermost plane of a face", "r²SCAN": {"site_without_the_guest": {"neighbours": "7 Ru at a mean 2.61 Å"}, "guest_off_that_site_A": 0.41, "guest_to_neighbours_A": {"Ru": [2.8, 2.8, 2.82, 2.82, 2.84, 2.85, 2.85]}, "largest_move_of_the_host_A": 0.07, "guest_Bader_charge_e": -0.07, "change_in_work_function_eV": -0.01, "segregation_energy_eV": -2.31}, "change_in_work_of_separation_eV_per_guest": {"r²SCAN": -1.57, "PBEsol": -1.58, "RPBE": -1.59}, "at_this_coverage": {"r²SCAN": {"J_m2": -0.38, "percent_of_the_clean_work": -6.5}}, "agreement": "The methods agree on the sign. In r²SCAN, PBEsol and RPBE it lowers the work of this parting, which isn't the easiest. They span 0.02 eV, or 1% of the largest."}, "notes_on_the_results": {"doubts": ["In r²SCAN, on the faces, the cell without the guest is magnetic, which may be an artefact."]}}, "structure": {"about": "The lowest form at the boundary, relaxed in r²SCAN, in Å, from the guest outwards. The boundary is normal to z.", "cell": [[8.112, 0.0, 0.0], [4.056, 8.217, 0.0], [0.0, 0.0, 26.949]], "atoms": "Ag 0.00 0.00 0.00; Ru 0.00 2.44 -1.29; Ru 0.00 2.44 1.30; Ru 2.77 -0.07 0.00; Ru -2.77 -0.07 0.00; Ru -1.36 0.42 -2.39; Ru -1.36 0.42 2.39; Ru 1.36 0.41 -2.39; Ru 1.36 0.41 2.39; Ru -1.37 -2.03 1.36; Ru -1.37 -2.03 -1.36; Ru 1.37 -2.03 -1.36; Ru 1.37 -2.03 1.36; Ru -2.69 2.40 -1.26; Ru -2.69 2.40 1.26; Ru 2.70 2.40 1.26; Ru 2.70 2.40 -1.26; Ru 0.00 -3.83 0.00; Ru 0.00 -1.63 3.58; Ru 0.00 -1.63 -3.58; Ru 0.00 2.14 3.85; Ru 0.00 2.14 -3.85; Ru 4.06 0.39 2.33; Ru 4.06 0.39 -2.33; Ru -2.69 -3.86 0.00; Ru -4.05 -2.01 -1.34; Ru -4.05 -2.01 1.35; Ru -2.70 -1.62 -3.59; Ru -2.70 -1.62 3.59; Ru 2.71 -1.62 3.59; Ru 2.71 -1.62 -3.59; Ru 0.00 -4.07 -2.62; Ru 0.00 -4.07 2.62; Ru -2.71 2.14 3.85; Ru -2.71 2.14 -3.85; Ru 2.71 2.14 3.85; Ru 2.71 2.14 -3.85; Ru -1.35 0.14 -5.02; Ru -1.35 0.14 5.02; Ru 1.36 0.14 -5.02; Ru 1.36 0.14 5.02; Ru -2.69 -4.04 -2.62; Ru -2.69 -4.04 2.62; Ru -1.35 -3.62 -4.83; Ru -1.35 -3.62 4.83; Ru 1.35 -3.62 4.83; Ru 1.35 -3.62 -4.83; Ru 4.06 0.14 -5.02; Ru 4.06 0.14 5.02; Ru 0.00 -1.85 -6.23; Ru 0.00 -1.85 6.23; Ru -5.41 -3.86 0.00; Ru -1.35 2.59 6.04; Ru -1.35 2.59 -6.04; Ru 1.36 2.59 6.04; Ru 1.36 2.59 -6.04; Ru -2.70 -1.85 -6.24; Ru -2.70 -1.85 6.24; Ru 2.71 -1.85 -6.24; Ru 2.71 -1.85 6.24; Ru -5.42 -4.04 -2.62; Ru -5.42 -4.04 2.62; Ru -4.05 -3.62 -4.83; Ru -4.05 -3.62 4.83; Ru 0.00 0.59 -7.25; Ru 0.00 0.59 7.25; Ru 4.06 2.59 6.04; Ru 4.06 2.59 -6.04; Ru -2.70 0.59 -7.26; Ru -2.70 0.59 7.26; Ru 2.71 0.59 7.26; Ru 2.71 0.59 -7.26; Ru -1.35 -3.84 -7.45; Ru 1.35 -3.85 -7.45; Ru -1.35 -3.85 7.45; Ru 1.35 -3.85 7.45; Ru -1.35 -1.40 8.48; Ru -1.35 -1.40 -8.48; Ru 1.35 -1.40 8.48; Ru 1.35 -1.40 -8.48; Ru -1.35 2.37 -8.66; Ru -1.35 2.37 8.66; Ru 1.35 2.37 8.66; Ru 1.35 2.37 -8.66; Ru -4.05 -3.85 -7.45; Ru -4.05 -3.85 7.45; Ru -4.05 -1.40 8.48; Ru -4.05 -1.40 -8.48; Ru 4.06 2.37 -8.66; Ru 4.06 2.37 8.66; Ru 0.00 0.36 -9.90; Ru 0.00 0.36 9.90; Ru 0.00 -3.40 9.64; Ru 0.00 -3.40 -9.64; Ru -2.70 0.36 -9.90; Ru -2.70 0.36 9.90; Ru 2.70 0.36 -9.90; Ru 2.71 0.36 9.90; Ru -2.70 -3.40 -9.64; Ru -2.70 -3.39 9.64; Ru 0.00 2.80 10.86; Ru 0.00 2.80 -10.86; Ru -1.35 -1.66 -11.15; Ru 1.35 -1.66 -11.15; Ru -1.35 -1.66 11.15; Ru 1.35 -1.66 11.15; Ru 2.71 2.80 10.86; Ru 2.71 2.80 -10.86; Ru -5.41 -3.39 -9.64; Ru -5.41 -3.39 9.64; Ru -4.06 -1.66 11.15; Ru -4.06 -1.66 -11.15; Ru -1.35 0.74 12.14; Ru 1.35 0.74 12.14; Ru -1.35 0.74 -12.14; Ru 1.35 0.74 -12.14; Ru 5.41 2.80 10.86; Ru 5.41 2.80 -10.86; Ru 0.00 -3.67 -12.22; Ru 0.00 -3.67 12.22; Ru 4.06 0.74 12.14; Ru 4.06 0.74 -12.14; Ru -2.70 -3.67 -12.22; Ru -2.70 -3.67 12.22; Ru 0.00 -1.19 13.47; Ru 0.00 2.58 13.47; Ru -2.70 -1.19 13.47; Ru 2.71 -1.19 13.47; Ru -5.41 -3.67 -12.22; Ru -5.41 -3.67 12.22; Ru -2.70 2.58 13.47; Ru 2.71 2.58 13.47"}, "run_times": ["relaxations with the learned potential PET-MAD, which propose the guest's sites, 3 runs (96 to 132 atoms): 121 to 204 s each on 16 vCPUs (AMD EPYC, Intel Xeon).", "r²SCAN relaxation, 13 runs (96 to 132 atoms): 79 to 840 s each on 8 vCPUs (AMD EPYC, Intel Xeon).", "r²SCAN single point, with a search for lower electronic states, in the DFT code, 2 runs (96 atoms): 659 to 938 s each on 8 vCPUs (AMD EPYC).", "PBEsol stresses of the perfect crystal, for its lattice, in the DFT code (2 atoms): 13 s on 16 vCPUs (AMD EPYC).", "PBEsol single point, with a search for lower electronic states, in the DFT code, 2 runs (96 atoms): 295 to 612 s each on 8 vCPUs (AMD EPYC).", "RPBE stresses of the perfect crystal, for its lattice, in the DFT code (2 atoms): 13 s on 16 vCPUs (AMD EPYC).", "RPBE single point, with a search for lower electronic states, in the DFT code, 2 runs (96 atoms): 255 to 512 s each on 8 vCPUs (AMD EPYC).", "r²SCAN single point, with a search for lower electronic states, in the DFT code, 7 runs (132 atoms): 649 to 1,295 s each on 16 vCPUs (AMD EPYC, Intel Xeon, Intel Xeon 6975P-C).", "PBEsol single point, with a search for lower electronic states, in the DFT code, 3 runs (132 to 133 atoms): 29 to 45 s each on one H100.", "PBEsol single point, with a search for lower electronic states, in the DFT code, 2 runs (132 atoms): 26 to 39 s each on one H200.", "RPBE single point, with a search for lower electronic states, in the DFT code, 3 runs (132 to 133 atoms): 26 to 42 s each on one H100.", "RPBE single point, with a search for lower electronic states, in the DFT code, 2 runs (132 atoms): 26 to 37 s each on one H200.", "r²SCAN relaxation, 4 runs (132 to 133 atoms): 15 to 19 s each on one H100.", "r²SCAN single point, with a search for lower electronic states, in the DFT code (132 atoms): 282 s on one H200.", "r²SCAN single point, with a search for lower electronic states, in the DFT code, 2 runs (132 to 133 atoms): 166 to 243 s each on one H100."]}